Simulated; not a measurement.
{"formula": "CoSc6Br10", "space_group": "P-1", "property": "orbital make-up of the electronic states", "method": {"name": "r²SCAN+rVV10, with Löwdin's projections of the states", "program": "our DFT code", "known_error": "In our tests on 61 crystals, our DFT code and VASP agreed within 0.05 eV on a centre and 1 point on a share nine times in ten, but another choice of orbitals often changes a share by 10 to 60% of itself, and typically moves a centre by 0.1 eV, or by 0.3 for an early metal's d and 0.7 for a metal's p."}, "notes": ["Our DFT code projects the states on free atoms' orbitals, made orthogonal by Löwdin's method, and our own script averages over energy, so counts and shares are approximate.", "A shell's centre is the mean energy of the middle 80% of its filled states, over all its element's atoms, and its marks are the means around their 10% and 90% points. Its count includes its share of the bonds, so a formally empty shell has one too.", "Energies are from the valence-band top, and states are counted down to −12 eV, or −17 for Sc 3d and Br 4p. A shell may have gaps between its marks, so its centre is a mean and needn't be a level. Weight in a distant band can pull a mark far out, and the centre too.", "The shares of the highest filled and the lowest empty state are means over any states that are degenerate with them. Those within 0.3 eV can differ, since a flatter band nearby can outweigh that state.", "The rest of the states lies in shells that aren't named, such as most elements' outer s, or in no orbital, as between the atoms. Most metals' empty p shells aren't projected on, so their neighbours' counts and shares take in part of that weight.", "The d shell of Sc is wide enough to take in part of the neighbours' states, so its weight in the filled states can be too high.", "These states are calculated without spin–orbit coupling, which would split Br 4p.", "The remaining notes are on the crystal's structure and ground state.", "r²SCAN+rVV10 can choose the wrong magnetic order, or give one to a crystal that really has none."], "caution": "The crystal's structure or ground state is in some doubt; see the notes after the results.", "structure": {"cell": {"a": 6.779, "b": 8.446, "c": 8.586, "alpha": 107.75, "beta": 97.11, "gamma": 104.74}, "sites": [["Co", "1a", 0, 0, 0], ["Sc", "2i", 0.0293, 0.719, 0.9169], ["Sc", "2i", 0.1169, 0.0423, 0.7519], ["Sc", "2i", 0.3601, 0.1317, 0.173], ["Br", "2i", 0.0881, 0.3706, 0.8214], ["Br", "2i", 0.2081, 0.7361, 0.6492], ["Br", "2i", 0.2631, 0.0895, 0.4623], ["Br", "2i", 0.3523, 0.4541, 0.2738], ["Br", "2i", 0.4523, 0.8153, 0.0908]], "relaxed_in": "r²SCAN+rVV10", "starting_structure": "a guess, made by putting other elements into another crystal's structure, and relaxing or resizing it with learned potentials"}, "values": {"filled_shells": {"Co 3d": {"electrons_per_atom": 7.8, "centre_eV": -1.91, "lower_mark_eV": -2.1, "upper_mark_eV": -1.7}, "Sc 3d": {"electrons_per_atom": 1.8, "centre_eV": -2.53, "lower_mark_eV": -7.0, "upper_mark_eV": -0.1}, "Br 4p": {"electrons_per_atom": 5.4, "centre_eV": -4.54, "lower_mark_eV": -5.9, "upper_mark_eV": -3.3}}, "shares_within_0.3_eV_of_the_valence_band_top_percent": {"Sc 3d": 73, "Br 4p": 7, "the rest": 20}, "shares_within_0.3_eV_of_the_conduction_band_bottom_percent": {"Sc 3d": 76, "Br 4p": 7, "the rest": 17}, "shares_of_the_highest_filled_state_percent": {"Sc 3d": 73, "Br 4p": 7, "the rest": 20}, "shares_of_the_lowest_empty_state_percent": {"Sc 3d": 75, "Br 4p": 7, "Co 3d": 1, "the rest": 18}}, "ground_state": {"method": "r²SCAN+rVV10", "program": "our DFT code", "energy_above_hull_meV_per_atom": 3, "magnetic_order": "antiferromagnetic", "kind_of_order_is_decided_in_this_method": false}, "notes_on_the_results": {"notes": ["The remaining notes are on the crystal's structure and ground state.", "The magnetic order is undecided, since the lowest states are too close to rank with confidence.", "The gap depends on the order: in r²SCAN+rVV10 and on the same k-points, another state, with a net moment of 1.0 μB per formula unit, has a gap that is 0.09 eV narrower.", "In r²SCAN+rVV10, a gap as narrow as this crystal's is often half the real one, or less."]}, "run_times": {"this_property": ["Our DFT code, r²SCAN+rVV10 single point with density of states (34 atoms, 45 k-points, 216-point k-mesh for the density of states, spin-polarised): 3.7 min on 16 vCPUs (AMD EPYC)."]}}